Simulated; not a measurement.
{"material": "Pm-3n Nb₃Sn(110) on P3₁21 Te(10-10)", "family": "metals on semiconductors and insulators", "design": {"substrate": "Te", "film": "Nb3Sn", "fit": 1}, "method": "One abrupt interface between two stoichiometric slabs in vacuum, at 0 K, with the film strained to the substrate. Indices are on the axes of each space group's standard setting. Each crystal was relaxed beforehand in r²SCAN+rVV10 in VASP. The learned potential PET-MAD ranked its faces and endings, and with D3 chose the arrangement, and but for magnetic metals and some other magnets set the film's thinning and inner displacements and each slab's far face, which DFT holds as they are. r²SCAN+rVV10 in our DFT code (PAW, 480 eV, dipole correction) relaxed up to 6 Å on each side of the interface, and the same atoms of each slab alone, for up to three pairs of endings. The values are those of the pair with the highest work of separation less the cost of its two cuts, which is the potential's less what the bare slabs gain in DFT. Band edges are those of the unstrained bulk crystals in HSE06, plus any spin–orbit shift from r²SCAN in VASP, lined up by the atoms' potentials in each slab's middle, and followed to the interface along any field there.", "check_against_measurements": {"summary": "The barriers were compared with published measurements on 249 pairs, whatever face was measured and with a pair's two barriers related by its measured gap, and were 0.45 eV off for electrons and 0.53 for holes (root mean square), with the largest misses on wide gaps. Their differences between two substrates under one metal beat predicting none, though for electrons only narrowly without the gaps of over 5 eV, but those between two metals on one substrate didn't: they were 0.44 eV off against 0.38, though 70% of those measured at 0.2 eV or more had the right sign. The works were compared with those of 62 pairs, mostly from liquid drops on ceramics or glass and then raised by 28% (the median by which the solid metals' calculated surface energies exceed their liquids' measured surface tensions), and were 0.76 J/m² too high on average, most of all on nitrides, SiC and diamond, and their differences were worse than predicting none (1.04 against 0.54 J/m²). The dipole is unchecked. Where two metals' barriers were calculated to differ by 0.65 eV or more, the measured difference was typically a third of that, so a ranking of metals is the calculation's, and may not hold in real contacts. The 25 electron barriers that were calculated at 0.6 eV or less, with 1.5 eV or more for holes, were 0.5 eV too low on average. About a fifth of the library was added after this comparison: most of its magnets, ordered alloys and semimetals, every crystal of over 24 atoms, and those with Pr, Nd or a noble gas. Eleven electron barriers with those metals, seven of them Cr's, were then 0.77 eV off, or 0.43 without Cr on BN, which was 2.2 eV too low. Three more were stopped unfinished.", "properties": {"electron barrier": {"bar": "missed, with an error in a change of substrate of 0.63 eV, against a bar of 0.40 and 1.31 for predicting no change", "least_change_taken_as_resolved": "0.65 eV"}, "hole barrier": {"bar": "missed, with an error in a change of substrate of 0.80 eV, against a bar of 0.40 and 1.71 for predicting no change", "least_change_taken_as_resolved": "0.8 eV"}}, "failed": {"a barrier's change between two metals on one substrate": "an error of 0.44 eV, against a bar of 0.40 and 0.38 for predicting no change", "work of separation": "an error in a change of 1.04 J/m², against a bar of 0.45 and 0.54 for predicting no change"}}, "known_limit": "Against measurements of liquid metals on crystals with a gap, this method's works of separation did worse than predicting no change. They are those of ideal, clean faces, and can be many times the measured ones, above all on diamond, SiC and nitrides.", "warnings": ["Nothing tests how far the two crystals would react in time, or whether this interface could be grown. Other faces, endings or oxygen contents can give very different values."], "caution": "Some of these results are doubtful; see the notes after them.", "substrate": {"formula": "Te", "space_group": "P3_121", "lattice_lengths_A": [4.467, 4.467, 5.95], "face": "(10-10)", "cells_in_the_ending": 1, "outer_planes_before_relaxing": "Te, Te at 1.0 Å, Te at 2.1 Å", "hse06_gap_eV": 0.41, "r2scan_rvv10_gap_without_spin_orbit_coupling_eV": 0.34, "spin_orbit_coupling_included": true, "bare_ionisation_energy_eV": 4.7, "bare_electron_affinity_eV": 4.29}, "film": {"formula": "Nb3Sn", "space_group": "Pm-3n", "lattice_lengths_A": [5.291, 5.291, 5.291], "face": "(110)", "cells_in_the_ending": 1, "outer_planes_before_relaxing": "Nb₂, Nb₂ at 0.9 Å, Nb₂ at 1.9 Å, Sn₂ at 2.8 Å", "on_the_relaxed_bare_face": "each element's outermost atom lies at a depth of 0.0 Å for Nb and 2.7 Å for Sn", "note": "The lattice lengths are the unstrained crystal's, and the bare levels the strained film's.", "bare_work_function_eV": 3.73}, "fit": "2 cells of Nb₃Sn(110) on 3 of Te(10-10), with [1-10] along [1-21-3], in 79.7 Å² and 118 atoms; the film is strained by +3.4% and −2.6% in the plane and −0.1% along its normal", "values": {"electron_barrier_eV": 0.27, "hole_barrier_eV": 0.14, "work_of_separation_J_per_m2": 3.61, "shortest_distance_across_A": 2.82, "interface_dipole_eV": -0.83}, "standard_errors": {}, "definitions": {"electron_barrier_eV": "The substrate's conduction edge less the Fermi level.", "hole_barrier_eV": "The Fermi level less the substrate's valence edge.", "work_of_separation_J_per_m2": "The energy to part the interface into two relaxed slabs, with the film still strained.", "shortest_distance_across_A": "The shortest distance between an atom of the substrate and one of the film.", "interface_dipole_eV": "How far joining raises the film's levels against the substrate's, from where a common vacuum level puts them."}, "search": ["the learned potential PET-MAD, with D3's dispersion, relaxed 32 placings of 3 pairs of endings, and has a work of separation of 3.76 J/m² for this one", "Te ends, before relaxing and in one cell of its face, in Te, Te at 1.0 Å, Te at 2.1 Å", "Nb₃Sn ends, before relaxing and in one cell of its face, in Nb₂, Nb₂ at 0.9 Å, Nb₂ at 1.9 Å, Sn₂ at 2.8 Å"], "other_endings": ["in the same DFT with Nb₃Sn ending in Sn, Nb₂ at 0.9 Å, Nb₂ at 1.9 Å, Nb₂ at 2.8 Å (the cut goes through a plane of Sn₂, and leaves it partly filled, with Sn), which ranks 1.19 J/m² behind: electron barrier 0.45 eV, hole barrier −0.04 eV, dipole −0.19 eV and work of separation 2.46 J/m², with a bare work function of 4.55 eV for Nb₃Sn and Sn–Te nearest across (its joined cell's furthest atom, of Te, moved 5.59 Å; less sure, for charge in r²SCAN's own bands, a negative barrier and a rearranged joined cell)"], "bonding": "shortest distance across 2.82 Å (Nb–Te, the film's atom first); contacts within 1.17 times their covalent radii and 0.7 Å of both atoms' shortest: Nb–Te 33.9 per nm² at 2.82–3.18 Å", "structure": {"cell_A": [[4.467, 5.95, 0.0], [-8.933, 5.95, 0.0], [0.0, 0.0, 50.4]], "symbols": "Te Te Te Te Te Te Te Te Te Te Te Te Te Te Te Te Te Te Te Te Te Te Te Te Te Te Te Te Te Te Te Te Te Te Te Te Te Te Te Te Te Te Te Te Te Te Te Te Te Te Te Te Te Te Sn Sn Nb Nb Nb Nb Nb Nb Sn Sn Nb Nb Nb Nb Nb Nb Sn Sn Nb Nb Nb Nb Nb Nb Sn Sn Nb Nb Nb Nb Nb Nb Sn Sn Nb Nb Nb Nb Nb Nb Sn Sn Nb Nb Nb Nb Nb Nb Sn Sn Nb Nb Nb Nb Nb Nb Sn Sn Nb Nb Nb Nb Nb Nb", "substrate_atoms": 54, "positions_from_the_learned_potential_A": [[-1.72, 5.84, 6.65], [-3.4, 7.85, 7.56], [-1.65, 9.83, 8.68], [-3.89, 5.94, 10.57], [-1.18, 7.93, 11.59], [-3.87, 9.92, 12.61], [-1.64, 5.95, 14.43], [-3.42, 7.93, 15.45], [-1.64, 9.92, 16.48], [-3.87, 5.95, 18.3], [-1.18, 7.93, 19.32], [-3.87, 9.92, 20.35], [-1.64, 5.95, 22.16], [-3.42, 7.93, 23.19], [-1.61, 9.88, 24.17], [-4.46, 5.55, 26.86], [-2.75, 7.75, 29.02], [-7.59, 6.02, 29.01], [-6.18, 5.84, 6.65], [1.07, 1.9, 7.56], [2.82, 3.88, 8.68], [-8.36, 5.94, 10.57], [-5.65, 7.93, 11.59], [0.59, 3.97, 12.61], [-6.11, 5.95, 14.43], [1.05, 1.98, 15.45], [2.83, 3.97, 16.48], [-8.34, 5.95, 18.3], [-5.65, 7.93, 19.32], [0.59, 3.97, 20.35], [-6.11, 5.95, 22.16], [1.05, 1.98, 23.19], [3.09, 4.23, 24.38], [-8.33, 6.07, 25.66], [-5.56, 8.09, 26.83], [1.51, 4.68, 28.92], [2.75, 5.84, 6.65], [1.07, 7.85, 7.56], [-1.65, 3.88, 8.68], [0.57, 5.94, 10.57], [-1.18, 1.98, 11.59], [-3.87, 3.97, 12.61], [2.83, 5.95, 14.43], [1.05, 7.93, 15.45], [-1.64, 3.97, 16.48], [0.59, 5.95, 18.3], [-1.18, 1.98, 19.32], [-3.87, 3.97, 20.35], [2.83, 5.95, 22.16], [1.05, 7.93, 23.19], [-1.22, 4.51, 24.51], [0.3, 6.7, 25.6], [-0.91, 2.11, 26.85], [-3.1, 3.15, 29.02], [-7.47, 6.15, 43.75], [1.51, 4.68, 43.75], [-1.23, 1.02, 42.85], [-4.74, 9.82, 42.84], [1.48, 2.44, 41.84], [-0.75, 3.92, 41.94], [2.07, 5.48, 41.0], [-8.03, 5.35, 41.0], [-5.22, 9.12, 40.03], [-0.75, 1.7, 40.03], [0.96, 3.92, 39.16], [-6.92, 6.9, 39.15], [3.71, 5.41, 38.15], [1.48, 6.9, 38.23], [-0.22, 2.45, 37.25], [-5.75, 8.38, 37.25], [-7.45, 6.15, 36.32], [1.48, 4.67, 36.32], [-1.28, 0.94, 35.39], [-4.68, 9.88, 35.39], [1.48, 2.43, 34.42], [-0.75, 3.91, 34.5], [2.03, 5.41, 33.49], [-7.99, 5.4, 33.49], [-5.22, 9.1, 32.61], [-0.75, 1.69, 32.59], [0.9, 3.86, 31.61], [-6.88, 6.96, 31.62], [3.68, 5.38, 30.8], [1.47, 6.87, 30.85], [-0.35, 2.3, 29.68], [-5.59, 8.46, 29.69], [-3.0, 3.17, 43.75], [-2.96, 7.66, 43.75], [-5.69, 4.0, 42.85], [-0.27, 6.84, 42.84], [-2.98, 5.41, 41.84], [-5.21, 6.9, 41.94], [-2.4, 8.45, 41.0], [-3.56, 2.38, 41.0], [-0.75, 6.14, 40.03], [-5.21, 4.68, 40.03], [-3.51, 6.9, 39.16], [-2.46, 3.93, 39.15], [-0.75, 8.39, 38.15], [-2.98, 9.87, 38.23], [-4.68, 5.42, 37.25], [-1.28, 5.4, 37.25], [-2.98, 3.18, 36.32], [-2.98, 7.64, 36.32], [-5.75, 3.92, 35.39], [-0.22, 6.91, 35.39], [-2.98, 5.41, 34.43], [-5.22, 6.9, 34.5], [-2.43, 8.4, 33.5], [-3.52, 2.43, 33.5], [-0.74, 6.13, 32.65], [-5.2, 4.71, 32.62], [-3.53, 6.84, 31.62], [-2.4, 4.0, 31.65], [-0.72, 8.39, 30.88], [-2.98, 9.87, 30.91], [-4.82, 5.37, 29.71], [-1.16, 5.47, 29.85]], "relaxed_positions_A": [[-1.72, 5.84, 6.65], [-3.4, 7.85, 7.56], [-1.65, 9.83, 8.68], [-3.89, 5.94, 10.57], [-1.18, 7.93, 11.59], [-3.87, 9.92, 12.61], [-1.64, 5.95, 14.43], [-3.42, 7.93, 15.45], [-1.64, 9.92, 16.48], [-3.87, 5.95, 18.3], [-1.18, 7.93, 19.32], [-3.87, 9.92, 20.35], [-1.64, 5.95, 22.16], [-3.42, 7.93, 23.19], [-1.58, 9.87, 24.12], [-4.38, 5.69, 26.85], [-2.71, 7.83, 29.07], [-7.44, 6.17, 29.04], [-6.18, 5.84, 6.65], [1.07, 1.9, 7.56], [2.82, 3.88, 8.68], [-8.36, 5.94, 10.57], [-5.65, 7.93, 11.59], [0.59, 3.97, 12.61], [-6.11, 5.95, 14.43], [1.05, 1.98, 15.45], [2.83, 3.97, 16.48], [-8.34, 5.95, 18.3], [-5.65, 7.93, 19.32], [0.59, 3.97, 20.35], [-6.11, 5.95, 22.16], [1.05, 1.98, 23.19], [3.09, 4.25, 24.31], [-8.19, 6.33, 25.51], [-5.43, 8.28, 26.85], [1.56, 4.77, 28.97], [2.75, 5.84, 6.65], [1.07, 7.85, 7.56], [-1.65, 3.88, 8.68], [0.57, 5.94, 10.57], [-1.18, 1.98, 11.59], [-3.87, 3.97, 12.61], [2.83, 5.95, 14.43], [1.05, 7.93, 15.45], [-1.64, 3.97, 16.48], [0.59, 5.95, 18.3], [-1.18, 1.98, 19.32], [-3.87, 3.97, 20.35], [2.83, 5.95, 22.16], [1.05, 7.93, 23.19], [-1.31, 4.43, 24.44], [0.32, 6.69, 25.5], [-0.88, 2.18, 26.88], [-2.98, 3.26, 29.06], [-7.38, 6.24, 43.78], [1.6, 4.77, 43.77], [-1.13, 1.11, 42.87], [-4.64, 9.9, 42.87], [1.58, 2.52, 41.87], [-0.65, 4.01, 41.97], [2.16, 5.56, 41.03], [-7.94, 5.44, 41.03], [-5.12, 9.21, 40.06], [-0.65, 1.79, 40.06], [1.05, 4.01, 39.18], [-6.83, 6.99, 39.18], [3.81, 5.5, 38.18], [1.58, 6.98, 38.26], [-0.12, 2.53, 37.28], [-5.65, 8.46, 37.28], [-7.35, 6.24, 36.35], [1.58, 4.75, 36.35], [-1.19, 1.03, 35.42], [-4.59, 9.97, 35.42], [1.58, 2.52, 34.41], [-0.65, 4.01, 34.54], [2.12, 5.52, 33.49], [-7.9, 5.5, 33.49], [-5.13, 9.19, 32.63], [-0.65, 1.81, 32.62], [1.02, 3.94, 31.66], [-6.81, 7.08, 31.63], [3.78, 5.48, 30.81], [1.58, 6.98, 30.88], [-0.27, 2.38, 29.66], [-5.51, 8.6, 29.68], [-2.91, 3.26, 43.78], [-2.87, 7.74, 43.77], [-5.6, 4.08, 42.87], [-0.18, 6.93, 42.87], [-2.89, 5.5, 41.87], [-5.12, 6.99, 41.97], [-2.31, 8.54, 41.03], [-3.47, 2.46, 41.03], [-0.66, 6.23, 40.06], [-5.12, 4.76, 40.06], [-3.41, 6.98, 39.18], [-2.36, 4.01, 39.18], [-0.66, 8.47, 38.18], [-2.89, 9.96, 38.26], [-4.59, 5.51, 37.28], [-1.19, 5.49, 37.28], [-2.89, 3.27, 36.35], [-2.89, 7.73, 36.35], [-5.65, 4.0, 35.42], [-0.12, 6.99, 35.42], [-2.89, 5.5, 34.43], [-5.13, 7.0, 34.54], [-2.37, 8.5, 33.5], [-3.41, 2.52, 33.53], [-0.65, 6.23, 32.66], [-5.12, 4.81, 32.64], [-3.42, 6.92, 31.66], [-2.32, 4.1, 31.68], [-0.63, 8.5, 30.88], [-2.89, 9.98, 30.92], [-4.7, 5.43, 29.69], [-1.1, 5.58, 29.86]], "largest_force_eV_per_A": 0.056}, "notes_on_the_results": {"warnings": ["The joined cell has rearranged, moving an atom of Te in Te by 2.6 Å, and another search could end elsewhere.", "The crystals have begun to react or mix, and the values include that. These atoms have lost at least half of their shortest bonds to their own crystal, and are bonded to the other: 1 Te of Te (from Te to Nb)."]}, "run_times": ["structure search with the learned potential PET-MAD and D3 (118 atoms): 331 s on 16 vCPUs (AMD EPYC).", "r²SCAN+rVV10 potentials and edges of a bulk crystal in our DFT code (3 atoms): 4 s on 16 vCPUs (AMD EPYC).", "HSE06 band edges of a bulk crystal in our DFT code (3 atoms): 7 s on 16 vCPUs (AMD EPYC).", "r²SCAN+rVV10 relaxation of a slab in our DFT code, 5 runs (54 to 118 atoms): 110 to 1,083 s each on 16 vCPUs (Intel Xeon).", "r²SCAN+rVV10 single point of a slab in our DFT code, 5 runs (54 to 118 atoms): 74 to 643 s each on 16 vCPUs (Intel Xeon)."]}